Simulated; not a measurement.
{"formula": "MgSnTeO6", "space_group": "P321", "property": "Bader charges", "method": {"name": "r²SCAN, with Bader's analysis of the density", "program": "our DFT code", "known_error": "In our tests on over 100 crystals, our DFT code's and VASP's mean charges of an element differed by 0.01 e in the median, and by about 0.3 e at most, in perchlorates, where our DFT code's match a calculation with all the electrons."}, "notes": ["Sites are numbered by element in the order of the structure's list, and are given only where an element's atoms differ by 0.05 e or more.", "A Bader charge is not an oxidation state: in a salt it's usually smaller, and in an alloy it also counts how the atoms share the space.", "Our own script averages the atoms' charges, and gives any maximum of the density on a bond between two like atoms of a non-metal or metalloid to those atoms.", "The values leave out spin–orbit coupling.", "The remaining notes are on the crystal's structure and ground state.", "The gap in r²SCAN is typically 20 to 30% too narrow, by our tests."], "structure": {"cell": {"a": 8.748, "c": 4.696}, "sites": [["Mg", "3e", 0.3669, 0, 0], ["Sn", "3f", 0.6979, 0, 0.5], ["Te", "1a", 0, 0, 0], ["Te", "2d", "1/3", "2/3", 0.4879], ["O", "6g", 0.0937, 0.2105, 0.2246], ["O", "6g", 0.1227, 0.5845, 0.2639], ["O", "6g", 0.2211, 0.454, 0.7173]], "relaxed_in": "r²SCAN", "starting_structure": "a guess, made by putting other elements into another crystal's structure, and relaxing or resizing it with learned potentials"}, "values": {"mean_charges_e": {"Mg": 1.78, "Sn": 2.61, "Te": 3.46, "O": -1.31}, "charges_of_unlike_sites_e": {"Te1": 3.5, "Te2": 3.44}, "mean_basin_volumes_Å3": {"Mg": 4.9, "Sn": 9.9, "Te": 8.3, "O": 13.4}}, "ground_state": {"method": "r²SCAN", "program": "our DFT code", "energy_above_hull_meV_per_atom": 0, "magnetic_order": "none"}, "run_times": {"this_property": ["Our DFT code, r²SCAN single point with Bader charges (27 atoms, 180 k-points): 18 s on 16 vCPUs (AMD EPYC)."]}}